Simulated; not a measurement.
{"formula": "Tl2MnTe3O12", "space_group": "R-3m", "property": "magnetic ground state among collinear orders", "method": {"name": "r²SCAN", "program": "dft", "known_error": "On insulators without a U in our tests, it told rightly whether a magnet has a net moment or is an antiferromagnet in 124 of 135, missed measured ordered moments by 0.4 μB on average, and gave an order to 9 of 22 that really have none. Its competing phases and elements may have used any of our builds. Put on one zero, their energies agreed within 0.13 meV per atom in nine of ten, but about one magnetic run in fifty ended in another state."}, "notes": ["The moments are spins alone, and a site's is that within a sphere whose radius is about 0.4 of its atom's shortest bond.", "The values with spin–orbit coupling rest on a further run, with no atom moved and the spins started along c. All the others leave it out."], "caution": "Some of these results are doubtful; see the notes after them.", "structure": {"cell": {"a": 7.149, "c": 17.007}, "sites": [["Tl", "6c", 0, 0, 0.365], ["Mn", "3a", 0, 0, 0], ["Te", "9d", 0.5, 0, 0.5], ["O", "18h", 0.1279, 0.8721, 0.9401], ["O", "18h", 0.1311, 0.8689, 0.1949]], "relaxed_in": "r²SCAN", "starting_structure": "a guess, made by putting other elements into another crystal's structure, and relaxing or resizing it with learned potentials"}, "values": {"magnetic_order": "antiferromagnetic", "kind_of_order_is_decided_in_this_method": true, "net_moment_μB_per_formula_unit": 0.0, "site_moments_μB": {"Mn": [2.45, -2.45]}, "with_spin_orbit": {"sizes_of_spin_moments_μB": {"Mn": 2.45}}, "without_it_on_the_same_k_points": {"sizes_of_spin_moments_μB": {"Mn": 2.45}}, "list_of_orders": [{"order": "the ground state's order (spins opposed in all of the Mn–Mn pairs at 7.01 Å)", "energy_meV_per_magnetic_atom": -1.3}, {"order": "spins opposed in 2/3 of the Mn–Mn pairs at 7.01 Å", "energy_meV_per_magnetic_atom": -0.2}, {"order": "parallel spins", "energy_meV_per_magnetic_atom": 0}, {"order": "spins opposed in 1/3 of the Mn–Mn pairs at 7.01 Å", "energy_meV_per_magnetic_atom": 0.4}]}, "ground_state": {"method": "r²SCAN", "program": "dft", "energy_above_hull_meV_per_atom": 0}, "notes_on_the_results": {"notes": ["By their coarse meshes of k-points, the list's energies can be several meV off.", "Spins are opposed in all of the Mn–Mn pairs at 7.01 Å and in none at 7.15 Å. The spins form alternating (001) layers, 5.7 Å apart. With its spins parallel, the net moment is 3.00 μB per formula unit, which counts the spin outside the spheres too. The spins lie 7.0 Å or more apart and hardly couple, so they would be paramagnetic at all but the lowest temperatures.", "This is the lowest state found from five collinear starts. The list's distances and energies, per Mn, are from rougher runs with fewer k-points, on the structure relaxed from parallel spins. With the full k-points, and relaxed only where that promised a gain, this state lies 1.3 meV per Mn below parallel spins. Relaxing this order promised next to no gain, so its structure is the one to which the parallel start relaxed. The list leaves out the state without moments, which lies at +2411.", "Without a U, the gap in r²SCAN of a compound with moments on an open d shell can be several times too narrow."]}}